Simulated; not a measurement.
{"series": "Selective deposition: HfCl₄ [hafnium tetrachloride] on a layer of phenol on each surface", "what_changes": "the surface", "about": "These values are gathered from the members' own records, and the series may have further members that aren't given here. A pair of members is compared in the methods that have both. The methods disagree on it if two put it in opposite orders, each by more than any stated margin, and it's otherwise too close to tell if one is within that margin. Signs are counted likewise. A percentage is null where the mean size is within the margin. Agreement between methods doesn't show that they're right.", "quantities": [{"quantity": "the whole precursor's adsorption energy on the full layer, in eV", "methods_and_checks": ["Plane-wave PAW DFT on slabs in the DFT code. Learned potentials proposed the structures, r²SCAN+rVV10 converged them, and any other method is a single point on those. Energies have no zero-point terms. Each member has the fastest of its searched reactions, by transition-state theory at 250 °C and 10 Pa, so the sort can change along the series. A product can fall back until its by-product leaves, or until a further step uses it up, which is assumed to take a second. An H atom that splits off an arriving molecule on a metal is assumed not to return. The layer is one packing in a small periodic cell, on an ideal slab, and a missing molecule repeats in every cell. A real layer has a range of gaps, and boundaries and dirt, and can spread aside to make room. A co-reactant can also change it, as by hydrolysing a silane's remaining ligands. So these numbers don't say whether a real film grows. No barrier in a layer has been checked against a measurement. Forty cases on layers were searched again, from another seed and with twice the effort. In r²SCAN+rVV10, 76 bound states moved by 0.06 eV on average (5% of the binding), and three were lower by 0.2 to 0.9 eV. 126 reactions' tops moved by 0.15 eV (13% of their mean distance from the gas's level): 12 were lower by 0.2 to 1.3 eV, and 14 higher by 0.2 to 1.0. So the fastest rate at 250 °C moved over a hundredfold on 17 of 75 faces. Both searches share their potentials and their rules for sites, and can miss the same path. These are calculated steps on ideal slabs, and no forecast of whether or where a film grows, even where the methods agree. A rule that we built on such steps called 22 of 50 published cases of selective deposition rightly (44%), where always saying “no selectivity” gets 25."], "members": [{"member": "amorphous SiO₂ with 4.1 OH per nm²", "r²SCAN+rVV10": -0.55, "rev-vdW-DF2": -0.46, "optB88-vdW": -0.71, "HSE06-D3(BJ)": -0.68, "ωB97M-V": -0.64}, {"member": "amorphous Si₃N₄ with 4.3 NH₂ and 4.3 NH per nm²", "r²SCAN+rVV10": -1.96, "rev-vdW-DF2": -1.7, "optB88-vdW": -1.95, "HSE06-D3(BJ)": -2.23, "ωB97M-V": -2.1}, {"member": "bare Cu(111)", "r²SCAN+rVV10": -0.39, "rev-vdW-DF2": -0.35, "optB88-vdW": -0.52}, {"member": "bare W(110)", "r²SCAN+rVV10": -0.82, "rev-vdW-DF2": -0.65, "optB88-vdW": -0.92}], "agreement": {"margin": 0.1, "all methods": {"on_each_member's_sign": {"agree": 4, "disagree": 0}, "on_each_pair's_order": {"agree": 6, "disagree": 0}}, "rev-vdW-DF2 against r²SCAN+rVV10": {"on_each_member's_sign": {"agree": 4, "disagree": 0}, "on_each_pair's_order": {"agree": 6, "disagree": 0}, "mean_difference": 0.14, "mean_absolute_difference_as_percent_of_the_mean_size": 15.1, "mean_absolute_difference_in_changes_between_members_as_percent_of_their_mean_size": 14.9}, "optB88-vdW against r²SCAN+rVV10": {"on_each_member's_sign": {"agree": 4, "disagree": 0}, "on_each_pair's_order": {"agree": 6, "disagree": 0}, "mean_difference": -0.095, "mean_absolute_difference_as_percent_of_the_mean_size": 10.8, "mean_absolute_difference_in_changes_between_members_as_percent_of_their_mean_size": 10.8}, "HSE06-D3(BJ) against r²SCAN+rVV10": {"on_each_member's_sign": {"agree": 2, "disagree": 0}, "on_each_pair's_order": {"agree": 1, "disagree": 0}, "mean_difference": -0.2, "mean_absolute_difference_as_percent_of_the_mean_size": 15.9, "mean_absolute_difference_in_changes_between_members_as_percent_of_their_mean_size": 9.9}, "ωB97M-V against r²SCAN+rVV10": {"on_each_member's_sign": {"agree": 2, "disagree": 0}, "on_each_pair's_order": {"agree": 1, "disagree": 0}, "mean_difference": -0.115, "mean_absolute_difference_as_percent_of_the_mean_size": 9.2, "mean_absolute_difference_in_changes_between_members_as_percent_of_their_mean_size": 3.5}}}, {"quantity": "the energy of the fastest reaction's top on the full layer, from the reactants, in eV", "methods_and_checks": ["Plane-wave PAW DFT on slabs in the DFT code. Learned potentials proposed the structures, r²SCAN+rVV10 converged them, and any other method is a single point on those. Energies have no zero-point terms. Each member has the fastest of its searched reactions, by transition-state theory at 250 °C and 10 Pa, so the sort can change along the series. A product can fall back until its by-product leaves, or until a further step uses it up, which is assumed to take a second. An H atom that splits off an arriving molecule on a metal is assumed not to return. The layer is one packing in a small periodic cell, on an ideal slab, and a missing molecule repeats in every cell. A real layer has a range of gaps, and boundaries and dirt, and can spread aside to make room. A co-reactant can also change it, as by hydrolysing a silane's remaining ligands. So these numbers don't say whether a real film grows. No barrier in a layer has been checked against a measurement. Forty cases on layers were searched again, from another seed and with twice the effort. In r²SCAN+rVV10, 76 bound states moved by 0.06 eV on average (5% of the binding), and three were lower by 0.2 to 0.9 eV. 126 reactions' tops moved by 0.15 eV (13% of their mean distance from the gas's level): 12 were lower by 0.2 to 1.3 eV, and 14 higher by 0.2 to 1.0. So the fastest rate at 250 °C moved over a hundredfold on 17 of 75 faces. Both searches share their potentials and their rules for sites, and can miss the same path. These are calculated steps on ideal slabs, and no forecast of whether or where a film grows, even where the methods agree. A rule that we built on such steps called 22 of 50 published cases of selective deposition rightly (44%), where always saying “no selectivity” gets 25."], "members": [{"member": "amorphous SiO₂ with 4.1 OH per nm²", "note": "[C₆H₅O]* + HfCl₄ → Cl* + [C₆H₅O]HfCl₃, where the inhibitor's group is in square brackets.", "r²SCAN+rVV10": 1.78, "rev-vdW-DF2": 2.02, "optB88-vdW": 1.76, "HSE06-D3(BJ)": 1.84, "ωB97M-V": 1.52}, {"member": "amorphous Si₃N₄ with 4.3 NH₂ and 4.3 NH per nm²", "note": "N–H* + HfCl₄ → N–HfCl₃* + HCl.", "r²SCAN+rVV10": -1.31, "rev-vdW-DF2": -1.1, "optB88-vdW": -1.36, "HSE06-D3(BJ)": -1.62, "ωB97M-V": -1.54}, {"member": "bare Cu(111)", "note": "[C₆H₅O]* + HfCl₄ → Cl* + [C₆H₅O]HfCl₃, where the inhibitor's group is in square brackets. Its top is a constrained structure, and no saddle.", "r²SCAN+rVV10": 0.56, "rev-vdW-DF2": 0.77, "optB88-vdW": 0.48}, {"member": "bare W(110)", "note": "[C₆H₅O]* + HfCl₄ → Cl* + [C₆H₅O]HfCl₃*, where the inhibitor's group is in square brackets. Its top is a constrained structure, and no saddle.", "r²SCAN+rVV10": -0.59, "rev-vdW-DF2": -0.48, "optB88-vdW": -0.67}], "agreement": {"margin": 0.1, "all methods": {"on_each_member's_sign": {"agree": 4, "disagree": 0}, "on_each_pair's_order": {"agree": 6, "disagree": 0}}, "rev-vdW-DF2 against r²SCAN+rVV10": {"on_each_member's_sign": {"agree": 4, "disagree": 0}, "on_each_pair's_order": {"agree": 6, "disagree": 0}, "mean_difference": 0.192, "mean_absolute_difference_as_percent_of_the_mean_size": 18.2, "mean_absolute_difference_in_changes_between_members_as_percent_of_their_mean_size": 3.7}, "optB88-vdW against r²SCAN+rVV10": {"on_each_member's_sign": {"agree": 4, "disagree": 0}, "on_each_pair's_order": {"agree": 6, "disagree": 0}, "mean_difference": -0.0575, "mean_absolute_difference_as_percent_of_the_mean_size": 5.4, "mean_absolute_difference_in_changes_between_members_as_percent_of_their_mean_size": 2.0}, "HSE06-D3(BJ) against r²SCAN+rVV10": {"on_each_member's_sign": {"agree": 2, "disagree": 0}, "on_each_pair's_order": {"agree": 1, "disagree": 0}, "mean_difference": -0.125, "mean_absolute_difference_as_percent_of_the_mean_size": 12.0, "mean_absolute_difference_in_changes_between_members_as_percent_of_their_mean_size": 12.0}, "ωB97M-V against r²SCAN+rVV10": {"on_each_member's_sign": {"agree": 2, "disagree": 0}, "on_each_pair's_order": {"agree": 1, "disagree": 0}, "mean_difference": -0.245, "mean_absolute_difference_as_percent_of_the_mean_size": 15.9, "mean_absolute_difference_in_changes_between_members_as_percent_of_their_mean_size": 1.0}}}, {"quantity": "the whole precursor's adsorption energy on the layer with one molecule missing, in eV", "methods_and_checks": ["Plane-wave PAW DFT on slabs in the DFT code. Learned potentials proposed the structures, r²SCAN+rVV10 converged them, and any other method is a single point on those. Energies have no zero-point terms. Each member has the fastest of its searched reactions, by transition-state theory at 250 °C and 10 Pa, so the sort can change along the series. A product can fall back until its by-product leaves, or until a further step uses it up, which is assumed to take a second. An H atom that splits off an arriving molecule on a metal is assumed not to return. The layer is one packing in a small periodic cell, on an ideal slab, and a missing molecule repeats in every cell. A real layer has a range of gaps, and boundaries and dirt, and can spread aside to make room. A co-reactant can also change it, as by hydrolysing a silane's remaining ligands. So these numbers don't say whether a real film grows. No barrier in a layer has been checked against a measurement. Forty cases on layers were searched again, from another seed and with twice the effort. In r²SCAN+rVV10, 76 bound states moved by 0.06 eV on average (5% of the binding), and three were lower by 0.2 to 0.9 eV. 126 reactions' tops moved by 0.15 eV (13% of their mean distance from the gas's level): 12 were lower by 0.2 to 1.3 eV, and 14 higher by 0.2 to 1.0. So the fastest rate at 250 °C moved over a hundredfold on 17 of 75 faces. Both searches share their potentials and their rules for sites, and can miss the same path. These are calculated steps on ideal slabs, and no forecast of whether or where a film grows, even where the methods agree. A rule that we built on such steps called 22 of 50 published cases of selective deposition rightly (44%), where always saying “no selectivity” gets 25."], "members": [{"member": "amorphous SiO₂ with 4.1 OH per nm²", "r²SCAN+rVV10": -0.63, "rev-vdW-DF2": -0.53, "optB88-vdW": -0.75, "HSE06-D3(BJ)": -0.72, "ωB97M-V": -0.7}, {"member": "amorphous Si₃N₄ with 4.3 NH₂ and 4.3 NH per nm²", "r²SCAN+rVV10": -2.0, "rev-vdW-DF2": -1.77, "optB88-vdW": -2.0, "HSE06-D3(BJ)": -2.24, "ωB97M-V": -2.14}, {"member": "bare Cu(111)", "r²SCAN+rVV10": -0.96, "rev-vdW-DF2": -0.44, "optB88-vdW": -0.65}, {"member": "bare W(110)", "r²SCAN+rVV10": -2.73, "rev-vdW-DF2": -2.3, "optB88-vdW": -2.27}], "agreement": {"margin": 0.1, "all methods": {"on_each_member's_sign": {"agree": 4, "disagree": 0}, "on_each_pair's_order": {"agree": 5, "disagree": 0, "too_close_to_tell": 1}}, "rev-vdW-DF2 against r²SCAN+rVV10": {"on_each_member's_sign": {"agree": 4, "disagree": 0}, "on_each_pair's_order": {"agree": 5, "disagree": 0, "too_close_to_tell": 1}, "mean_difference": 0.32, "mean_absolute_difference_as_percent_of_the_mean_size": 20.3, "mean_absolute_difference_in_changes_between_members_as_percent_of_their_mean_size": 19.9}, "optB88-vdW against r²SCAN+rVV10": {"on_each_member's_sign": {"agree": 4, "disagree": 0}, "on_each_pair's_order": {"agree": 5, "disagree": 0, "too_close_to_tell": 1}, "mean_difference": 0.162, "mean_absolute_difference_as_percent_of_the_mean_size": 14.1, "mean_absolute_difference_in_changes_between_members_as_percent_of_their_mean_size": 27.9}, "HSE06-D3(BJ) against r²SCAN+rVV10": {"on_each_member's_sign": {"agree": 2, "disagree": 0}, "on_each_pair's_order": {"agree": 1, "disagree": 0}, "mean_difference": -0.165, "mean_absolute_difference_as_percent_of_the_mean_size": 12.5, "mean_absolute_difference_in_changes_between_members_as_percent_of_their_mean_size": 10.9}, "ωB97M-V against r²SCAN+rVV10": {"on_each_member's_sign": {"agree": 2, "disagree": 0}, "on_each_pair's_order": {"agree": 1, "disagree": 0}, "mean_difference": -0.105, "mean_absolute_difference_as_percent_of_the_mean_size": 8.0, "mean_absolute_difference_in_changes_between_members_as_percent_of_their_mean_size": 5.1}}}, {"quantity": "the energy of the fastest reaction's top on the layer with one molecule missing, from the reactants, in eV", "methods_and_checks": ["Plane-wave PAW DFT on slabs in the DFT code. Learned potentials proposed the structures, r²SCAN+rVV10 converged them, and any other method is a single point on those. Energies have no zero-point terms. Each member has the fastest of its searched reactions, by transition-state theory at 250 °C and 10 Pa, so the sort can change along the series. A product can fall back until its by-product leaves, or until a further step uses it up, which is assumed to take a second. An H atom that splits off an arriving molecule on a metal is assumed not to return. The layer is one packing in a small periodic cell, on an ideal slab, and a missing molecule repeats in every cell. A real layer has a range of gaps, and boundaries and dirt, and can spread aside to make room. A co-reactant can also change it, as by hydrolysing a silane's remaining ligands. So these numbers don't say whether a real film grows. No barrier in a layer has been checked against a measurement. Forty cases on layers were searched again, from another seed and with twice the effort. In r²SCAN+rVV10, 76 bound states moved by 0.06 eV on average (5% of the binding), and three were lower by 0.2 to 0.9 eV. 126 reactions' tops moved by 0.15 eV (13% of their mean distance from the gas's level): 12 were lower by 0.2 to 1.3 eV, and 14 higher by 0.2 to 1.0. So the fastest rate at 250 °C moved over a hundredfold on 17 of 75 faces. Both searches share their potentials and their rules for sites, and can miss the same path. These are calculated steps on ideal slabs, and no forecast of whether or where a film grows, even where the methods agree. A rule that we built on such steps called 22 of 50 published cases of selective deposition rightly (44%), where always saying “no selectivity” gets 25."], "members": [{"member": "amorphous SiO₂ with 4.1 OH per nm²", "note": "O–H* + HfCl₄ → O–HfCl₃* + HCl.", "r²SCAN+rVV10": 0.66, "rev-vdW-DF2": 0.9, "optB88-vdW": 0.63, "HSE06-D3(BJ)": 0.77, "ωB97M-V": 0.47}, {"member": "amorphous Si₃N₄ with 4.3 NH₂ and 4.3 NH per nm²", "note": "N–H* + HfCl₄ → N–HfCl₃* + HCl.", "r²SCAN+rVV10": -1.65, "rev-vdW-DF2": -1.42, "optB88-vdW": -1.64, "HSE06-D3(BJ)": -1.92, "ωB97M-V": -1.83}, {"member": "bare Cu(111)", "note": "[C₆H₅O]* + HfCl₄ → Cl* + [C₆H₅O]HfCl₃, where the inhibitor's group is in square brackets. It rises to its products."}, {"member": "bare W(110)", "note": "HfCl₄ → HfCl₃* + Cl*.", "r²SCAN+rVV10": -1.93, "rev-vdW-DF2": -1.58, "optB88-vdW": -1.51}], "agreement": {"margin": 0.1, "all methods": {"on_each_member's_sign": {"agree": 3, "disagree": 0}, "on_each_pair's_order": {"agree": 2, "disagree": 1}}, "rev-vdW-DF2 against r²SCAN+rVV10": {"on_each_member's_sign": {"agree": 3, "disagree": 0}, "on_each_pair's_order": {"agree": 3, "disagree": 0}, "mean_difference": 0.273, "mean_absolute_difference_as_percent_of_the_mean_size": 19.3, "mean_absolute_difference_in_changes_between_members_as_percent_of_their_mean_size": 4.6}, "optB88-vdW against r²SCAN+rVV10": {"on_each_member's_sign": {"agree": 3, "disagree": 0}, "on_each_pair's_order": {"agree": 2, "disagree": 1}, "mean_difference": 0.133, "mean_absolute_difference_as_percent_of_the_mean_size": 10.8, "mean_absolute_difference_in_changes_between_members_as_percent_of_their_mean_size": 17.4}, "HSE06-D3(BJ) against r²SCAN+rVV10": {"on_each_member's_sign": {"agree": 2, "disagree": 0}, "on_each_pair's_order": {"agree": 1, "disagree": 0}, "mean_difference": -0.08, "mean_absolute_difference_as_percent_of_the_mean_size": 16.5, "mean_absolute_difference_in_changes_between_members_as_percent_of_their_mean_size": 16.5}, "ωB97M-V against r²SCAN+rVV10": {"on_each_member's_sign": {"agree": 2, "disagree": 0}, "on_each_pair's_order": {"agree": 1, "disagree": 0}, "mean_difference": -0.185, "mean_absolute_difference_as_percent_of_the_mean_size": 16.0, "mean_absolute_difference_in_changes_between_members_as_percent_of_their_mean_size": 0.4}}}]}